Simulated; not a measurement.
{"title": "Ordered monolayers of R–COOH (R = octyl) on bare CoSi₂(111), ending in a Si–Co–Si trilayer", "method": "Plane-wave PAW DFT in VASP 6.6.1, at 0 K with no vibrations. rev-vdW-DF2 relaxed the structures, and r²SCAN+rVV10, optB88-vdW and BEEF-vdW are single points on those. The three vdW-DFs use VASP's recommended PAW datasets at 500 eV, and r²SCAN+rVV10 harder ones at 600 eV. The single points have real-space projectors, a dipole correction and on a metal a finer mesh of k-points than the relaxations. Smearing is Gaussian, of 0.15 eV on a metal and otherwise 0.03, and energies are extrapolated to none. At each density, rigid molecules with extended chains were packed from random starts, the learned potential PET-MAD-S with D3 relaxed and varied the best of those, and DFT relaxed the lowest few. The free molecule is the lowest of up to four conformers, with its chain extended.", "known_errors": "This kind of calculation missed our marks against measured monolayers, each of which was compared at its measured density, or else at the one with the lowest energy per molecule. For 33 layers the change of work function was off by 0.5 to 0.6 eV (69 to 87%, by the functional), mostly too negative, which is about as poor as guessing one value. Only 8 of those were measured from a clean face, and there rev-vdW-DF2 was off by 0.4 eV (56%). The tilts of 22 were off by 23° (109%), mostly too large. The thicknesses of 13 were off by 18%, and the densities of 18 by 19%, both mostly too small. The energies are unchecked. A second, harder search of 55 random layers found a packing over 0.1 eV lower for 3 of them, by up to 0.3 eV (16%). It moved their changes of work function, which depend strongly on the packing, by about 0.14 eV (12%) on average, and by up to 1.6 eV. Finer k-points moved 16 layers' energies by at most 0.02 eV (0.3% on average). The layer is a perfect crystal with at most three molecules in its cell, on a flat face. So small a cell can space the heads unevenly, which overstates a layer's crowding. A real layer has disordered chains, domains and pinholes, and may rebuild the face, as thiolates do on Cu, Ag and Au by binding adatoms. The search started from the stated form of the head, with acidic protons free to move, so another form may be lower. No barrier to forming the layer, or to its falling apart, was calculated. The energies leave out the entropy that a gas loses on binding, and any solvent, so they don't by themselves say which density forms. ", "face": {"name": "bare CoSi₂(111), ending in a Si–Co–Si trilayer", "made": "The slab was cut from the bulk crystal, with 3 Si–Co–Si trilayers. The lowest is held at the bulk's places. It keeps the lattice constants of r²SCAN+rVV10, and was relaxed again in each layer's own cell."}, "molecule": {"formula": "C₉H₁₈O₂", "smiles": "OC(=O)CCCCCCCC", "R": "octyl"}, "equation": "R–COOH → RCOO* + ½ H₂", "notation": "* marks what is on the face, and a negative energy is downhill from the clean face and the gas. A tilt is from the face's normal, and the thickness runs from the clean face's highest atom to each molecule's highest, both other than H, and is averaged over the cell's molecules. The change of work function is that of the vacuum level over the face, against that under the slab.", "layers": [{"molecules_per_nm²": 5.47, "area_per_molecule_Å²": 18.3, "molecules_in_the_cell": 2, "k_points": "7×7", "energy_per_area_in_rev-vdW-DF2_eV_per_nm²": -5.6, "work_function_of_the_clean_slab_eV": {"rev-vdW-DF2": 5.31, "r²SCAN+rVV10": 5.34, "optB88-vdW": 5.31, "BEEF-vdW": 5.36}, "gauche_bonds_within_the_cell's_tails": 0, "each_molecule's_bonds_to_the_face_Å": ["O–Si 1.82, O–Si 1.90", "O–Si 1.83, O–Co 1.98"], "packings_relaxed_with_the_potential": 80, "DFT's_other_packings_above_it_eV_per_molecule": [0.07, 0.1], "notes_on_the_results": {"doubts": ["One of the face's Co has moved by 0.9 Å under the layer, and the values include that change of the face."]}}, {"molecules_per_nm²": 4.1, "area_per_molecule_Å²": 24.4, "molecules_in_the_cell": 2, "k_points": "6×6", "energy_per_area_in_rev-vdW-DF2_eV_per_nm²": -7.6, "work_function_of_the_clean_slab_eV": {"rev-vdW-DF2": 5.32, "r²SCAN+rVV10": 5.34, "optB88-vdW": 5.32, "BEEF-vdW": 5.37}, "gauche_bonds_within_the_cell's_tails": 0, "each_molecule's_bonds_to_the_face_Å": ["O–Si 1.82, O–Si 1.87", "O–Si 1.80, O–Co 2.04"], "packings_relaxed_with_the_potential": 80, "DFT's_other_packings_above_it_eV_per_molecule": [0.1, 0.2, 0.21]}, {"molecules_per_nm²": 3.28, "area_per_molecule_Å²": 30.5, "molecules_in_the_cell": 2, "k_points": "5×7", "energy_per_area_in_rev-vdW-DF2_eV_per_nm²": -5.1, "work_function_of_the_clean_slab_eV": {"rev-vdW-DF2": 5.32, "r²SCAN+rVV10": 5.34, "optB88-vdW": 5.32, "BEEF-vdW": 5.37}, "gauche_bonds_within_the_cell's_tails": 0, "each_molecule's_bonds_to_the_face_Å": ["O–Si 1.83, O–Co 2.00", "O–Si 1.82, O–Si 1.86"], "packings_relaxed_with_the_potential": 80, "DFT's_other_packings_above_it_eV_per_molecule": [0.02, 0.13]}], "between_the_densities": {"molecules_per_nm²_with_the_lowest_energy_per_molecule": {"rev-vdW-DF2": 4.1, "r²SCAN+rVV10": 4.1, "optB88-vdW": 4.1, "BEEF-vdW": 4.1}, "one_density_is_within_0.05_eV_of_the_lowest_in_every_method": true, "energy_of_each_added_molecule_eV": {"from 3.28 to 4.10 per nm²": {"rev-vdW-DF2": -3.0, "r²SCAN+rVV10": -3.5, "optB88-vdW": -3.2, "BEEF-vdW": -3.0}}, "note": "An added molecule's energy is a small difference between two layers, which magnifies their errors several times."}, "structure_of_one_layer": {"molecules_per_nm²": 4.1, "cell_Å": [[-7.506, 0.0, 0.0], [0.0, -6.5, 0.0], [0.0, 0.0, 42.0]], "atoms_Å": ["Si -1.88 -3.25 1.00 held", "Co -1.88 -1.08 1.77 held", "Si -3.75 -2.17 2.53 held", "Si -5.63 -1.02 4.04", "Co -7.51 -2.15 4.77", "Si -7.50 -0.12 5.76", "Si -3.73 -2.42 7.11", "Co -5.60 -3.73 7.48", "Si -5.71 -1.81 8.64", "Si -5.63 -3.25 1.00 held", "Co -5.63 -1.08 1.77 held", "Si 0.00 -2.17 2.53 held", "Si -1.87 -1.02 4.04", "Co -3.74 -2.14 4.80", "Si -3.76 -0.13 5.79", "Si -7.51 -2.49 7.03", "Co -1.87 -3.72 7.57", "Si -1.80 -1.73 8.68", "Si 0.00 0.00 1.00 held", "Co 0.00 -4.33 1.77 held", "Si -1.88 -5.42 2.53 held", "Si -3.75 -4.39 4.06", "Co -5.61 -5.43 5.11", "Si -5.63 -3.19 5.35", "Si -1.91 -5.96 7.43", "Co -3.81 -0.49 8.35", "Si -3.76 -4.63 8.45", "Si -3.75 0.00 1.00 held", "Co -3.75 -4.33 1.77 held", "Si -5.63 -5.42 2.53 held", "Si -7.51 -4.41 4.08", "Co -1.89 -5.44 5.14", "Si -1.88 -3.20 5.40", "Si -5.62 -5.94 7.41", "Co -7.50 -0.45 8.11", "Si -7.47 -4.63 8.50", "O -5.97 -2.29 10.37", "C -6.72 -3.18 10.91", "O -7.37 -4.11 10.29", "C -6.87 -3.07 12.40", "C -7.47 -1.71 12.81", "C -7.09 -1.35 14.25", "C -7.69 -0.03 14.74", "C -7.17 0.36 16.12", "C -7.77 1.65 16.68", "C -7.22 2.02 18.06", "C -7.83 3.30 18.62", "H -7.46 -3.91 12.78", "H -5.85 -3.14 12.82", "H -7.09 -0.93 12.12", "H -8.56 -1.73 12.69", "H -5.98 -1.29 14.32", "H -7.39 -2.16 14.94", "H -8.79 -0.11 14.76", "H -7.45 0.77 14.02", "H -7.37 -0.47 16.83", "H -6.06 0.46 16.08", "H -7.57 2.48 15.97", "H -8.87 1.55 16.73", "H -7.41 1.18 18.76", "H -6.12 2.13 18.00", "H -8.93 3.21 18.73", "H -7.64 4.16 17.95", "H -7.42 3.55 19.61", "O -3.80 -6.79 10.38", "C -3.83 -5.66 10.92", "O -3.81 -4.54 10.24", "C -3.95 -5.54 12.42", "C -3.36 -4.26 13.01", "C -3.74 -4.08 14.48", "C -3.29 -2.74 15.06", "C -3.82 -2.49 16.48", "C -3.39 -1.15 17.06", "C -3.93 -0.90 18.47", "C -3.46 0.43 19.06", "H -5.03 -5.59 12.64", "H -3.50 -6.44 12.86", "H -2.26 -4.28 12.90", "H -3.70 -3.39 12.42", "H -3.31 -4.90 15.09", "H -4.84 -4.17 14.59", "H -3.64 -1.92 14.40", "H -2.19 -2.68 15.06", "H -4.93 -2.55 16.47", "H -3.47 -3.31 17.14", "H -2.29 -1.09 17.08", "H -3.73 -0.33 16.39", "H -5.04 -0.91 18.44", "H -3.63 -1.73 19.13", "H -3.77 1.28 18.43", "H -2.36 0.46 19.13", "H -3.86 0.60 20.07"]}, "run_times": ["rev-vdW-DF2 relaxation of a molecule in VASP, with the learned potential PET-MAD-S choosing the steps, 2 runs (29 atoms): 282 to 550 s each on 32 vCPUs (AMD EPYC, Intel Xeon).", "single points of a molecule in VASP, in rev-vdW-DF2, optB88-vdW, BEEF-vdW (29 atoms): 417 s on 32 vCPUs (AMD EPYC).", "single points of a molecule in VASP, in r²SCAN+rVV10 (29 atoms): 352 s on 32 vCPUs (AMD EPYC).", "rev-vdW-DF2 relaxation of a molecule in VASP, with the learned potential PET-MAD-S choosing the steps (2 atoms): 160 s on 8 vCPUs (AMD EPYC).", "single points of a molecule in VASP, in rev-vdW-DF2, optB88-vdW, BEEF-vdW (2 atoms): 206 s on 8 vCPUs (AMD EPYC).", "single points of a molecule in VASP, in r²SCAN+rVV10 (2 atoms): 183 s on 8 vCPUs (AMD EPYC).", "search over packings with the learned potential PET-MAD-S and D3, 4 runs (83 to 101 atoms): 329 to 557 s each on 32 vCPUs (AMD EPYC, Intel Xeon).", "rev-vdW-DF2 relaxation in VASP, with the learned potential PET-MAD-S choosing the steps, 10 runs (83 to 101 atoms): 1,791 to 10,368 s each on 32 vCPUs (AMD EPYC, Intel Xeon).", "rev-vdW-DF2 relaxation in VASP, with the learned potential PET-MAD-S choosing the steps, 7 runs (27 to 45 atoms): 1,253 to 2,847 s each on 16 vCPUs (AMD EPYC, Intel Xeon).", "single points in VASP, in rev-vdW-DF2, optB88-vdW, BEEF-vdW, 4 runs (83 to 101 atoms): 2,162 to 4,453 s each on 32 vCPUs (AMD EPYC, Intel Xeon).", "single points in VASP, in r²SCAN+rVV10, 6 runs (27 to 101 atoms): 3,649 to 15,534 s each on 32 vCPUs (AMD EPYC, Intel Xeon).", "single points in VASP, in rev-vdW-DF2, with spin, 3 runs (83 to 101 atoms): 1,145 to 1,903 s each on 32 vCPUs (AMD EPYC, Intel Xeon).", "single points in VASP, in rev-vdW-DF2, optB88-vdW, BEEF-vdW, 4 runs (27 to 45 atoms): 4,076 to 5,196 s each on 16 vCPUs (AMD EPYC, Intel Xeon)."]}